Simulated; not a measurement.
{"formula": "Rb2IrTe3O12", "space_group": "C2/m", "property": "Bader charges", "method": {"name": "r²SCAN, with Bader's analysis of the density", "program": "our DFT code", "known_error": "In our tests on over 100 crystals, our DFT code's and VASP's mean charges of an element differed by 0.01 e in the median, and by about 0.3 e at most, in perchlorates, where our DFT code's match a calculation with all the electrons."}, "notes": ["Sites are numbered by element in the order of the structure's list, and are given only where an element's atoms differ by 0.05 e or more.", "A Bader charge is not an oxidation state: in a salt it's usually smaller, and in an alloy it also counts how the atoms share the space.", "Our own script averages the atoms' charges, and gives any maximum of the density on a bond between two like atoms of a non-metal or metalloid to those atoms.", "The values leave out spin–orbit coupling.", "The remaining notes are on the crystal's structure and ground state.", "The ground state's two gaps alone don't show whether spin–orbit coupling has inverted the bands.", "The magnetic orders were compared without spin–orbit coupling, which is strong on Ir, and can change which is lowest.", "r²SCAN can choose the wrong magnetic order, or give one to a crystal that really has none."], "caution": "The crystal's structure or ground state is in some doubt; see the notes after the results.", "values": {"mean_charges_e": {"Rb": 0.91, "Ir": 1.94, "Te": 3.44, "O": -1.17}, "charges_of_unlike_sites_e": {"O1": -1.08, "O2": -1.25, "O3": -1.11, "O4": -1.24}, "mean_basin_volumes_Å3": {"Rb": 27.1, "Ir": 12.2, "Te": 8.6, "O": 14.0}}, "structure": {"cell": {"a": 12.159, "b": 7.268, "c": 7.082, "beta": 123.92}, "sites": [["Rb", "4i", 0.3794, 0, 0.6355], ["Ir", "2a", 0, 0, 0], ["Te", "2c", 0, 0, 0.5], ["Te", "4e", 0.25, 0.25, 0], ["O", "4i", 0.0777, 0, 0.3274], ["O", "4i", 0.3163, 0, 0.0825], ["O", "8j", 0.1186, 0.214, 0.06], ["O", "8j", 0.1271, 0.1936, 0.6774]], "relaxed_in": "r²SCAN", "starting_structure": "a guess, made by putting other elements into another crystal's structure, and relaxing or resizing it with learned potentials"}, "ground_state": {"method": "r²SCAN", "program": "our DFT code", "energy_above_hull_meV_per_atom": 0, "magnetic_order": "ferromagnetic"}, "notes_on_the_results": {"notes": ["The remaining notes are on the crystal's structure and ground state.", "The crystal's relaxation began in space group R-3m with 18 atoms in the primitive cell, and didn't keep that symmetry.", "Without a U, the gap in r²SCAN of a compound with moments on an open d shell can be several times too narrow."]}, "run_times": {"this_property": ["Our DFT code, r²SCAN single point with Bader charges (36 atoms, 72 k-points, spin-polarised): 90 s on 16 vCPUs (Intel Xeon)."]}}